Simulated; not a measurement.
{"series": "Thermal ALD from CoCp(CO)2 and SiH3CH3", "what_changes": "the film or its face", "about": "These values are gathered from the members' own records, and the series may have further members that aren't given here. A pair of members is compared in the methods that have both. The methods disagree on it if two put it in opposite orders, each by more than any stated margin, and it's otherwise too close to tell if one is within that margin. Signs are counted likewise. A percentage is null where the mean size is within the margin. Agreement between methods doesn't show that they're right.", "quantities": [{"quantity": "the lowest temperature at which the precursor by itself goes on depositing its metal, or a carbide, nitride, oxide or phosphide of it, in K", "methods_and_checks": ["Our own mean-field simulations of thermal ALD on one face of the film, every 25 °C from 50 to 650 °C, with rate constants from plane-wave DFT: rev-vdW-DF2's structures and vibrations, and each functional's single points. Doses are 10 Pa of the precursor for 2 s and 100 Pa of each co-reactant for 10 s. optB88-vdW is close kin to rev-vdW-DF2, and RPBE has no dispersion, which can give a molecule a false barrier to landing. The model has only the film's own surface and buries free carbon only where a quantity says so, so it can miss the decomposition that ends a real window. It assumes that by-products never return, so that an uphill cycle can run, that a dose of Si or B limits itself, and that just one layer of a compound film can react in a cycle, and mixes freely. It also assumes that H and a co-reactant's own species don't crowd the precursor's, though in DFT's layers they do. Many windows rest on that, so a note gives rev-vdW-DF2's value with shared crowding where it differs. Each cycle has its own list of steps, whose choice can change a carbon-bearing precursor's growth hundreds of times, and decide whether there is any. A full layer can jam, since a step's products need their whole size in it, which can give a false lack of growth. Growth can be very sensitive to those sizes: making one residue 7% smaller cut one cycle's a hundredfold, and giving fragments that differ only in H their own sizes, in place of one, moved some onsets by over 200 K, in several functionals alike. Growth counts as the film's where it's near its composition, the precursor doesn't go on depositing with its residues, and no one foreign solid stays favoured, with over one atom a nm² of its foreign elements on the face, through all the doses (in unlimited growth, the precursor's) of the last cycle, or of most of the last ones where they swing. One usually is after some dose, so a real film may be impure. Growth doesn't count as self-limited where a longer dose of the precursor, or of a co-reactant with Al or Zn, was found to raise the deposit steeply, to several layers. All four functionals put every checked deposition from a halide, a carbonyl or RuO4 too far uphill, by about half of its enthalpy's mean size, so a lack of growth, or etching, may be false even where they agree. This model missed our pass mark against published processes (70% of each outcome right, and temperatures within 50 K, better than guessing their median and 75% in order). So did an earlier version, whose cases guided its changes. It ran at its own doses, on flat faces, and is fitted to no case, but wasn't built blind to any. Growth counted, self-limited or not, at any temperature that the paper tried, unless one foreign solid stayed favoured. The figures are rev-vdW-DF2's. Its new cases are too few for a pass. Of 6 processes that grew the metal, it grew it in 3, but all of those are just old cases with one more dose. In 6 that grew an oxide or a nitride, it grew no metal, but nothing else either. For 7 precursors, its temperatures of decomposition were a mean 219 K from the published ones (42% of the absolute temperature; +162 K with its sign), or 120 K (23%; +40 K) if their carbon can become graphite, against 85 K for guessing their median. Many of the published ones are only upper bounds, and one is disputed. On the old cases, which are no test of the changes, it grew the metal in 19 of the 24 that did (RPBE in 4, and rev-vdW-DF2 in 2 if every adsorbate crowds every other), and wrongly in 3 of the 11 that didn't. It was off by 78 K (16%; +58 K) in 18 lowest reported temperatures of growth, against 47 K for guessing, and by 267 K (50%; +255 K) in 8 of decomposition, or 126 K (24%; +37 K) with graphite, against 86 K. Temperatures outside 50 to 650 °C count as those ends, and without graphite 9 of the 15 precursors didn't decompose below 650 °C. Most of the processes that grew the metal burn the ligands of Ru, Rh or Ir, and none confirms the model's growth from a chloride, or of a silicide or an aluminide. The model also missed our pass mark on published processes for Co, Cu, Ni, Pt, W and four nitrides, with no silicide or aluminide among them. They were listed beforehand, but the model was then changed after runs on closely related cycles, and a few weren't calculated. In rev-vdW-DF2 it grew the metal in 13 of 15 that did (7 if every adsorbate crowds every other, and 4 in RPBE), though two of those were only a Cu precursor's own decomposition. The count stayed at 13 until more of nitrogen's steps were added, which made it 14, but that came after these results had been seen, so the gain is no test. It grew the metal in just 2 of 12 more that had been set aside as poorer tests. It grew a conducting nitride in 2 of 10 that did, and only from 450 °C. Of 28 that gave an oxide, another nitride or nothing, it wrongly grew the conductor in 11 (4 with that crowding), and nothing in 14. With O₂ or O₃ as the only co-reactant, all 12 processes of Co, Cu, Ni and W really gave oxides, but it gave the metal in 7. It was off by a mean 122 K (23% of the absolute temperature; +89 K with its sign) in 11 lowest reported temperatures of growth, most of all on the nitrides, against 79 K for guessing their median. In 11 temperatures of decomposition, many only bounds and none on Cu or Ni, it was off by 264 K (51%; +264 K), or 135 K (26%; +84 K) with graphite, against 66 K. Those figures count as 650 °C the 2 that didn't grow below that, and the 7 that didn't decompose (1 with graphite)."], "members": [{"member": "CoSi(100)", "note": "No temperature can be given in r²SCAN+rVV10 and RPBE. With shared crowding, 748 K. Any metal from the precursor by itself grows at this compound face's rates, though it would soon cover the face, so such growth may be false. The precursor's carbon has no sink in the model's main runs, so any that stays shuts the face, and limits the growth by assumption. A lack of deposition by the precursor alone, or a window's upper end, is therefore no sign that it's stable. In the other limit, if its carbon can also become graphite with no barrier, which may be too easy, the precursor alone first goes on depositing at 425 °C in rev-vdW-DF2. Only bare C atoms and chains become graphite, so any other fragments can jam the face, and delay that by over 100 K.", "rev-vdW-DF2": 848.0, "optB88-vdW": 748.0}, {"member": "CoSi₂(110)", "note": "No temperature can be given in rev-vdW-DF2, r²SCAN+rVV10, optB88-vdW and RPBE. As the precursor lands, a ligand already lets go of much of its hold on the metal, so its binding includes that, and its first barriers aren't those of the whole molecule. Whether a search finds such a form is partly chance, and can make similar precursors' binding differ by over 2 eV. The precursor's carbon has no sink in the model's main runs, so any that stays shuts the face, and limits the growth by assumption. A lack of deposition by the precursor alone, or a window's upper end, is therefore no sign that it's stable. In the other limit, if its carbon can also become graphite with no barrier, which may be too easy, the precursor alone first goes on depositing at 450 °C in rev-vdW-DF2. Only bare C atoms and chains become graphite, so any other fragments can jam the face, and delay that by over 100 K."}, {"member": "CoSi₂(111)", "note": "No temperature can be given in RPBE. With shared crowding, 723 K. Any metal from the precursor by itself grows at this compound face's rates, though it would soon cover the face, so such growth may be false. The precursor's carbon has no sink in the model's main runs, so any that stays shuts the face, and limits the growth by assumption. A lack of deposition by the precursor alone, or a window's upper end, is therefore no sign that it's stable. In the other limit, if its carbon can also become graphite with no barrier, which may be too easy, the precursor alone first goes on depositing at 375 °C in rev-vdW-DF2. Only bare C atoms and chains become graphite, so any other fragments can jam the face, and delay that by over 100 K.", "rev-vdW-DF2": 823.0, "r²SCAN+rVV10": 798.0, "optB88-vdW": 848.0}], "agreement": {"margin": 25.0, "all methods": {"on_each_member's_sign": {"agree": 2, "disagree": 0}, "on_each_pair's_order": {"agree": 0, "disagree": 0, "too_close_to_tell": 1}}, "optB88-vdW against rev-vdW-DF2": {"on_each_member's_sign": {"agree": 2, "disagree": 0}, "on_each_pair's_order": {"agree": 0, "disagree": 0, "too_close_to_tell": 1}, "mean_difference": -37.5, "mean_absolute_difference_as_percent_of_the_mean_size": 7.5, "mean_absolute_difference_in_changes_between_members_as_percent_of_their_mean_size": null}}}, {"quantity": "the lowest temperature at which one dose of the precursor by itself leaves a C atom a nm² in broken ligands, in K", "methods_and_checks": ["Our own mean-field simulations of thermal ALD on one face of the film, every 25 °C from 50 to 650 °C, with rate constants from plane-wave DFT: rev-vdW-DF2's structures and vibrations, and each functional's single points. Doses are 10 Pa of the precursor for 2 s and 100 Pa of each co-reactant for 10 s. optB88-vdW is close kin to rev-vdW-DF2, and RPBE has no dispersion, which can give a molecule a false barrier to landing. The model has only the film's own surface and buries free carbon only where a quantity says so, so it can miss the decomposition that ends a real window. It assumes that by-products never return, so that an uphill cycle can run, that a dose of Si or B limits itself, and that just one layer of a compound film can react in a cycle, and mixes freely. It also assumes that H and a co-reactant's own species don't crowd the precursor's, though in DFT's layers they do. Many windows rest on that, so a note gives rev-vdW-DF2's value with shared crowding where it differs. Each cycle has its own list of steps, whose choice can change a carbon-bearing precursor's growth hundreds of times, and decide whether there is any. A full layer can jam, since a step's products need their whole size in it, which can give a false lack of growth. Growth can be very sensitive to those sizes: making one residue 7% smaller cut one cycle's a hundredfold, and giving fragments that differ only in H their own sizes, in place of one, moved some onsets by over 200 K, in several functionals alike. Growth counts as the film's where it's near its composition, the precursor doesn't go on depositing with its residues, and no one foreign solid stays favoured, with over one atom a nm² of its foreign elements on the face, through all the doses (in unlimited growth, the precursor's) of the last cycle, or of most of the last ones where they swing. One usually is after some dose, so a real film may be impure. Growth doesn't count as self-limited where a longer dose of the precursor, or of a co-reactant with Al or Zn, was found to raise the deposit steeply, to several layers. All four functionals put every checked deposition from a halide, a carbonyl or RuO4 too far uphill, by about half of its enthalpy's mean size, so a lack of growth, or etching, may be false even where they agree. This model missed our pass mark against published processes (70% of each outcome right, and temperatures within 50 K, better than guessing their median and 75% in order). So did an earlier version, whose cases guided its changes. It ran at its own doses, on flat faces, and is fitted to no case, but wasn't built blind to any. Growth counted, self-limited or not, at any temperature that the paper tried, unless one foreign solid stayed favoured. The figures are rev-vdW-DF2's. Its new cases are too few for a pass. Of 6 processes that grew the metal, it grew it in 3, but all of those are just old cases with one more dose. In 6 that grew an oxide or a nitride, it grew no metal, but nothing else either. For 7 precursors, its temperatures of decomposition were a mean 219 K from the published ones (42% of the absolute temperature; +162 K with its sign), or 120 K (23%; +40 K) if their carbon can become graphite, against 85 K for guessing their median. Many of the published ones are only upper bounds, and one is disputed. On the old cases, which are no test of the changes, it grew the metal in 19 of the 24 that did (RPBE in 4, and rev-vdW-DF2 in 2 if every adsorbate crowds every other), and wrongly in 3 of the 11 that didn't. It was off by 78 K (16%; +58 K) in 18 lowest reported temperatures of growth, against 47 K for guessing, and by 267 K (50%; +255 K) in 8 of decomposition, or 126 K (24%; +37 K) with graphite, against 86 K. Temperatures outside 50 to 650 °C count as those ends, and without graphite 9 of the 15 precursors didn't decompose below 650 °C. Most of the processes that grew the metal burn the ligands of Ru, Rh or Ir, and none confirms the model's growth from a chloride, or of a silicide or an aluminide. The model also missed our pass mark on published processes for Co, Cu, Ni, Pt, W and four nitrides, with no silicide or aluminide among them. They were listed beforehand, but the model was then changed after runs on closely related cycles, and a few weren't calculated. In rev-vdW-DF2 it grew the metal in 13 of 15 that did (7 if every adsorbate crowds every other, and 4 in RPBE), though two of those were only a Cu precursor's own decomposition. The count stayed at 13 until more of nitrogen's steps were added, which made it 14, but that came after these results had been seen, so the gain is no test. It grew the metal in just 2 of 12 more that had been set aside as poorer tests. It grew a conducting nitride in 2 of 10 that did, and only from 450 °C. Of 28 that gave an oxide, another nitride or nothing, it wrongly grew the conductor in 11 (4 with that crowding), and nothing in 14. With O₂ or O₃ as the only co-reactant, all 12 processes of Co, Cu, Ni and W really gave oxides, but it gave the metal in 7. It was off by a mean 122 K (23% of the absolute temperature; +89 K with its sign) in 11 lowest reported temperatures of growth, most of all on the nitrides, against 79 K for guessing their median. In 11 temperatures of decomposition, many only bounds and none on Cu or Ni, it was off by 264 K (51%; +264 K), or 135 K (26%; +84 K) with graphite, against 66 K. Those figures count as 650 °C the 2 that didn't grow below that, and the 7 that didn't decompose (1 with graphite)."], "members": [{"member": "CoSi(100)", "note": "Perhaps lower in rev-vdW-DF2, r²SCAN+rVV10, optB88-vdW and RPBE. Any metal from the precursor by itself grows at this compound face's rates, though it would soon cover the face, so such growth may be false. The precursor's carbon has no sink in the model's main runs, so any that stays shuts the face, and limits the growth by assumption. A lack of deposition by the precursor alone, or a window's upper end, is therefore no sign that it's stable. In the other limit, if its carbon can also become graphite with no barrier, which may be too easy, the precursor alone first goes on depositing at 425 °C in rev-vdW-DF2. Only bare C atoms and chains become graphite, so any other fragments can jam the face, and delay that by over 100 K.", "rev-vdW-DF2": 323.0, "r²SCAN+rVV10": 323.0, "optB88-vdW": 323.0, "RPBE": 323.0}, {"member": "CoSi₂(110)", "note": "Perhaps lower in rev-vdW-DF2, r²SCAN+rVV10, optB88-vdW and RPBE. As the precursor lands, a ligand already lets go of much of its hold on the metal, so its binding includes that, and its first barriers aren't those of the whole molecule. Whether a search finds such a form is partly chance, and can make similar precursors' binding differ by over 2 eV. The precursor's carbon has no sink in the model's main runs, so any that stays shuts the face, and limits the growth by assumption. A lack of deposition by the precursor alone, or a window's upper end, is therefore no sign that it's stable. In the other limit, if its carbon can also become graphite with no barrier, which may be too easy, the precursor alone first goes on depositing at 450 °C in rev-vdW-DF2. Only bare C atoms and chains become graphite, so any other fragments can jam the face, and delay that by over 100 K.", "rev-vdW-DF2": 323.0, "r²SCAN+rVV10": 323.0, "optB88-vdW": 323.0, "RPBE": 323.0}, {"member": "CoSi₂(111)", "note": "None up to 923 K in RPBE. Perhaps lower in rev-vdW-DF2, r²SCAN+rVV10 and optB88-vdW. Any metal from the precursor by itself grows at this compound face's rates, though it would soon cover the face, so such growth may be false. The precursor's carbon has no sink in the model's main runs, so any that stays shuts the face, and limits the growth by assumption. A lack of deposition by the precursor alone, or a window's upper end, is therefore no sign that it's stable. In the other limit, if its carbon can also become graphite with no barrier, which may be too easy, the precursor alone first goes on depositing at 375 °C in rev-vdW-DF2. Only bare C atoms and chains become graphite, so any other fragments can jam the face, and delay that by over 100 K.", "rev-vdW-DF2": 323.0, "r²SCAN+rVV10": 323.0, "optB88-vdW": 323.0}], "agreement": {"margin": 25.0, "all methods but RPBE": {"on_each_member's_sign": {"agree": 3, "disagree": 0}, "on_each_pair's_order": {"agree": 0, "disagree": 0, "too_close_to_tell": 3}}, "all methods": {"on_each_member's_sign": {"agree": 3, "disagree": 0}, "on_each_pair's_order": {"agree": 0, "disagree": 0, "too_close_to_tell": 3}}, "r²SCAN+rVV10 against rev-vdW-DF2": {"on_each_member's_sign": {"agree": 3, "disagree": 0}, "on_each_pair's_order": {"agree": 0, "disagree": 0, "too_close_to_tell": 3}, "mean_difference": 0.0, "mean_absolute_difference_as_percent_of_the_mean_size": 0.0, "mean_absolute_difference_in_changes_between_members_as_percent_of_their_mean_size": null}, "optB88-vdW against rev-vdW-DF2": {"on_each_member's_sign": {"agree": 3, "disagree": 0}, "on_each_pair's_order": {"agree": 0, "disagree": 0, "too_close_to_tell": 3}, "mean_difference": 0.0, "mean_absolute_difference_as_percent_of_the_mean_size": 0.0, "mean_absolute_difference_in_changes_between_members_as_percent_of_their_mean_size": null}, "RPBE against rev-vdW-DF2": {"on_each_member's_sign": {"agree": 2, "disagree": 0}, "on_each_pair's_order": {"agree": 0, "disagree": 0, "too_close_to_tell": 1}, "mean_difference": 0.0, "mean_absolute_difference_as_percent_of_the_mean_size": 0.0, "mean_absolute_difference_in_changes_between_members_as_percent_of_their_mean_size": null}}}, {"quantity": "the lowest temperature at which the precursor by itself goes on depositing if its carbon can also become graphite with no barrier, in K", "methods_and_checks": ["Our own mean-field simulations of thermal ALD on one face of the film, every 25 °C from 50 to 650 °C, with rate constants from plane-wave DFT: rev-vdW-DF2's structures and vibrations, and each functional's single points. Doses are 10 Pa of the precursor for 2 s and 100 Pa of each co-reactant for 10 s. optB88-vdW is close kin to rev-vdW-DF2, and RPBE has no dispersion, which can give a molecule a false barrier to landing. The model has only the film's own surface and buries free carbon only where a quantity says so, so it can miss the decomposition that ends a real window. It assumes that by-products never return, so that an uphill cycle can run, that a dose of Si or B limits itself, and that just one layer of a compound film can react in a cycle, and mixes freely. It also assumes that H and a co-reactant's own species don't crowd the precursor's, though in DFT's layers they do. Many windows rest on that, so a note gives rev-vdW-DF2's value with shared crowding where it differs. Each cycle has its own list of steps, whose choice can change a carbon-bearing precursor's growth hundreds of times, and decide whether there is any. A full layer can jam, since a step's products need their whole size in it, which can give a false lack of growth. Growth can be very sensitive to those sizes: making one residue 7% smaller cut one cycle's a hundredfold, and giving fragments that differ only in H their own sizes, in place of one, moved some onsets by over 200 K, in several functionals alike. Growth counts as the film's where it's near its composition, the precursor doesn't go on depositing with its residues, and no one foreign solid stays favoured, with over one atom a nm² of its foreign elements on the face, through all the doses (in unlimited growth, the precursor's) of the last cycle, or of most of the last ones where they swing. One usually is after some dose, so a real film may be impure. Growth doesn't count as self-limited where a longer dose of the precursor, or of a co-reactant with Al or Zn, was found to raise the deposit steeply, to several layers. All four functionals put every checked deposition from a halide, a carbonyl or RuO4 too far uphill, by about half of its enthalpy's mean size, so a lack of growth, or etching, may be false even where they agree. This model missed our pass mark against published processes (70% of each outcome right, and temperatures within 50 K, better than guessing their median and 75% in order). So did an earlier version, whose cases guided its changes. It ran at its own doses, on flat faces, and is fitted to no case, but wasn't built blind to any. Growth counted, self-limited or not, at any temperature that the paper tried, unless one foreign solid stayed favoured. The figures are rev-vdW-DF2's. Its new cases are too few for a pass. Of 6 processes that grew the metal, it grew it in 3, but all of those are just old cases with one more dose. In 6 that grew an oxide or a nitride, it grew no metal, but nothing else either. For 7 precursors, its temperatures of decomposition were a mean 219 K from the published ones (42% of the absolute temperature; +162 K with its sign), or 120 K (23%; +40 K) if their carbon can become graphite, against 85 K for guessing their median. Many of the published ones are only upper bounds, and one is disputed. On the old cases, which are no test of the changes, it grew the metal in 19 of the 24 that did (RPBE in 4, and rev-vdW-DF2 in 2 if every adsorbate crowds every other), and wrongly in 3 of the 11 that didn't. It was off by 78 K (16%; +58 K) in 18 lowest reported temperatures of growth, against 47 K for guessing, and by 267 K (50%; +255 K) in 8 of decomposition, or 126 K (24%; +37 K) with graphite, against 86 K. Temperatures outside 50 to 650 °C count as those ends, and without graphite 9 of the 15 precursors didn't decompose below 650 °C. Most of the processes that grew the metal burn the ligands of Ru, Rh or Ir, and none confirms the model's growth from a chloride, or of a silicide or an aluminide. The model also missed our pass mark on published processes for Co, Cu, Ni, Pt, W and four nitrides, with no silicide or aluminide among them. They were listed beforehand, but the model was then changed after runs on closely related cycles, and a few weren't calculated. In rev-vdW-DF2 it grew the metal in 13 of 15 that did (7 if every adsorbate crowds every other, and 4 in RPBE), though two of those were only a Cu precursor's own decomposition. The count stayed at 13 until more of nitrogen's steps were added, which made it 14, but that came after these results had been seen, so the gain is no test. It grew the metal in just 2 of 12 more that had been set aside as poorer tests. It grew a conducting nitride in 2 of 10 that did, and only from 450 °C. Of 28 that gave an oxide, another nitride or nothing, it wrongly grew the conductor in 11 (4 with that crowding), and nothing in 14. With O₂ or O₃ as the only co-reactant, all 12 processes of Co, Cu, Ni and W really gave oxides, but it gave the metal in 7. It was off by a mean 122 K (23% of the absolute temperature; +89 K with its sign) in 11 lowest reported temperatures of growth, most of all on the nitrides, against 79 K for guessing their median. In 11 temperatures of decomposition, many only bounds and none on Cu or Ni, it was off by 264 K (51%; +264 K), or 135 K (26%; +84 K) with graphite, against 66 K. Those figures count as 650 °C the 2 that didn't grow below that, and the 7 that didn't decompose (1 with graphite)."], "members": [{"member": "CoSi(100)", "note": "Any metal from the precursor by itself grows at this compound face's rates, though it would soon cover the face, so such growth may be false. The precursor's carbon has no sink in the model's main runs, so any that stays shuts the face, and limits the growth by assumption. A lack of deposition by the precursor alone, or a window's upper end, is therefore no sign that it's stable. In the other limit, if its carbon can also become graphite with no barrier, which may be too easy, the precursor alone first goes on depositing at 425 °C in rev-vdW-DF2. Only bare C atoms and chains become graphite, so any other fragments can jam the face, and delay that by over 100 K.", "rev-vdW-DF2": 698.0, "r²SCAN+rVV10": 723.0, "optB88-vdW": 673.0, "RPBE": 598.0}, {"member": "CoSi₂(110)", "note": "With shared crowding, 748 K. As the precursor lands, a ligand already lets go of much of its hold on the metal, so its binding includes that, and its first barriers aren't those of the whole molecule. Whether a search finds such a form is partly chance, and can make similar precursors' binding differ by over 2 eV. The precursor's carbon has no sink in the model's main runs, so any that stays shuts the face, and limits the growth by assumption. A lack of deposition by the precursor alone, or a window's upper end, is therefore no sign that it's stable. In the other limit, if its carbon can also become graphite with no barrier, which may be too easy, the precursor alone first goes on depositing at 450 °C in rev-vdW-DF2. Only bare C atoms and chains become graphite, so any other fragments can jam the face, and delay that by over 100 K.", "rev-vdW-DF2": 723.0, "r²SCAN+rVV10": 748.0, "optB88-vdW": 748.0, "RPBE": 898.0}, {"member": "CoSi₂(111)", "note": "No temperature can be given in RPBE. With shared crowding, 673 K. Any metal from the precursor by itself grows at this compound face's rates, though it would soon cover the face, so such growth may be false. The precursor's carbon has no sink in the model's main runs, so any that stays shuts the face, and limits the growth by assumption. A lack of deposition by the precursor alone, or a window's upper end, is therefore no sign that it's stable. In the other limit, if its carbon can also become graphite with no barrier, which may be too easy, the precursor alone first goes on depositing at 375 °C in rev-vdW-DF2. Only bare C atoms and chains become graphite, so any other fragments can jam the face, and delay that by over 100 K.", "rev-vdW-DF2": 648.0, "r²SCAN+rVV10": 623.0, "optB88-vdW": 623.0}], "agreement": {"margin": 25.0, "all methods but RPBE": {"on_each_member's_sign": {"agree": 3, "disagree": 0}, "on_each_pair's_order": {"agree": 2, "disagree": 0, "too_close_to_tell": 1}}, "all methods": {"on_each_member's_sign": {"agree": 3, "disagree": 0}, "on_each_pair's_order": {"agree": 2, "disagree": 0, "too_close_to_tell": 1}}, "r²SCAN+rVV10 against rev-vdW-DF2": {"on_each_member's_sign": {"agree": 3, "disagree": 0}, "on_each_pair's_order": {"agree": 2, "disagree": 0, "too_close_to_tell": 1}, "mean_difference": 8.33, "mean_absolute_difference_as_percent_of_the_mean_size": 3.6, "mean_absolute_difference_in_changes_between_members_as_percent_of_their_mean_size": 66.7}, "optB88-vdW against rev-vdW-DF2": {"on_each_member's_sign": {"agree": 3, "disagree": 0}, "on_each_pair's_order": {"agree": 2, "disagree": 0, "too_close_to_tell": 1}, "mean_difference": -8.33, "mean_absolute_difference_as_percent_of_the_mean_size": 3.6, "mean_absolute_difference_in_changes_between_members_as_percent_of_their_mean_size": 66.7}, "RPBE against rev-vdW-DF2": {"on_each_member's_sign": {"agree": 2, "disagree": 0}, "on_each_pair's_order": {"agree": 0, "disagree": 0, "too_close_to_tell": 1}, "mean_difference": 37.5, "mean_absolute_difference_as_percent_of_the_mean_size": 19.4, "mean_absolute_difference_in_changes_between_members_as_percent_of_their_mean_size": null}}}, {"quantity": "the width of the film's window of self-limited growth up to 400 °C, in K (25 for each temperature in it)", "methods_and_checks": ["Our own mean-field simulations of thermal ALD on one face of the film, every 25 °C from 50 to 650 °C, with rate constants from plane-wave DFT: rev-vdW-DF2's structures and vibrations, and each functional's single points. Doses are 10 Pa of the precursor for 2 s and 100 Pa of each co-reactant for 10 s. optB88-vdW is close kin to rev-vdW-DF2, and RPBE has no dispersion, which can give a molecule a false barrier to landing. The model has only the film's own surface and buries free carbon only where a quantity says so, so it can miss the decomposition that ends a real window. It assumes that by-products never return, so that an uphill cycle can run, that a dose of Si or B limits itself, and that just one layer of a compound film can react in a cycle, and mixes freely. It also assumes that H and a co-reactant's own species don't crowd the precursor's, though in DFT's layers they do. Many windows rest on that, so a note gives rev-vdW-DF2's value with shared crowding where it differs. Each cycle has its own list of steps, whose choice can change a carbon-bearing precursor's growth hundreds of times, and decide whether there is any. A full layer can jam, since a step's products need their whole size in it, which can give a false lack of growth. Growth can be very sensitive to those sizes: making one residue 7% smaller cut one cycle's a hundredfold, and giving fragments that differ only in H their own sizes, in place of one, moved some onsets by over 200 K, in several functionals alike. Growth counts as the film's where it's near its composition, the precursor doesn't go on depositing with its residues, and no one foreign solid stays favoured, with over one atom a nm² of its foreign elements on the face, through all the doses (in unlimited growth, the precursor's) of the last cycle, or of most of the last ones where they swing. One usually is after some dose, so a real film may be impure. Growth doesn't count as self-limited where a longer dose of the precursor, or of a co-reactant with Al or Zn, was found to raise the deposit steeply, to several layers. All four functionals put every checked deposition from a halide, a carbonyl or RuO4 too far uphill, by about half of its enthalpy's mean size, so a lack of growth, or etching, may be false even where they agree. This model missed our pass mark against published processes (70% of each outcome right, and temperatures within 50 K, better than guessing their median and 75% in order). So did an earlier version, whose cases guided its changes. It ran at its own doses, on flat faces, and is fitted to no case, but wasn't built blind to any. Growth counted, self-limited or not, at any temperature that the paper tried, unless one foreign solid stayed favoured. The figures are rev-vdW-DF2's. Its new cases are too few for a pass. Of 6 processes that grew the metal, it grew it in 3, but all of those are just old cases with one more dose. In 6 that grew an oxide or a nitride, it grew no metal, but nothing else either. For 7 precursors, its temperatures of decomposition were a mean 219 K from the published ones (42% of the absolute temperature; +162 K with its sign), or 120 K (23%; +40 K) if their carbon can become graphite, against 85 K for guessing their median. Many of the published ones are only upper bounds, and one is disputed. On the old cases, which are no test of the changes, it grew the metal in 19 of the 24 that did (RPBE in 4, and rev-vdW-DF2 in 2 if every adsorbate crowds every other), and wrongly in 3 of the 11 that didn't. It was off by 78 K (16%; +58 K) in 18 lowest reported temperatures of growth, against 47 K for guessing, and by 267 K (50%; +255 K) in 8 of decomposition, or 126 K (24%; +37 K) with graphite, against 86 K. Temperatures outside 50 to 650 °C count as those ends, and without graphite 9 of the 15 precursors didn't decompose below 650 °C. Most of the processes that grew the metal burn the ligands of Ru, Rh or Ir, and none confirms the model's growth from a chloride, or of a silicide or an aluminide. The model also missed our pass mark on published processes for Co, Cu, Ni, Pt, W and four nitrides, with no silicide or aluminide among them. They were listed beforehand, but the model was then changed after runs on closely related cycles, and a few weren't calculated. In rev-vdW-DF2 it grew the metal in 13 of 15 that did (7 if every adsorbate crowds every other, and 4 in RPBE), though two of those were only a Cu precursor's own decomposition. The count stayed at 13 until more of nitrogen's steps were added, which made it 14, but that came after these results had been seen, so the gain is no test. It grew the metal in just 2 of 12 more that had been set aside as poorer tests. It grew a conducting nitride in 2 of 10 that did, and only from 450 °C. Of 28 that gave an oxide, another nitride or nothing, it wrongly grew the conductor in 11 (4 with that crowding), and nothing in 14. With O₂ or O₃ as the only co-reactant, all 12 processes of Co, Cu, Ni and W really gave oxides, but it gave the metal in 7. It was off by a mean 122 K (23% of the absolute temperature; +89 K with its sign) in 11 lowest reported temperatures of growth, most of all on the nitrides, against 79 K for guessing their median. In 11 temperatures of decomposition, many only bounds and none on Cu or Ni, it was off by 264 K (51%; +264 K), or 135 K (26%; +84 K) with graphite, against 66 K. Those figures count as 650 °C the 2 that didn't grow below that, and the 7 that didn't decompose (1 with graphite)."], "members": [{"member": "CoSi(100)", "note": "Any metal from the precursor by itself grows at this compound face's rates, though it would soon cover the face, so such growth may be false. The precursor's carbon has no sink in the model's main runs, so any that stays shuts the face, and limits the growth by assumption. A lack of deposition by the precursor alone, or a window's upper end, is therefore no sign that it's stable. In the other limit, if its carbon can also become graphite with no barrier, which may be too easy, the precursor alone first goes on depositing at 425 °C in rev-vdW-DF2. Only bare C atoms and chains become graphite, so any other fragments can jam the face, and delay that by over 100 K.", "rev-vdW-DF2": 0.0, "r²SCAN+rVV10": 0.0, "optB88-vdW": 0.0, "RPBE": 0.0}, {"member": "CoSi₂(110)", "note": "As the precursor lands, a ligand already lets go of much of its hold on the metal, so its binding includes that, and its first barriers aren't those of the whole molecule. Whether a search finds such a form is partly chance, and can make similar precursors' binding differ by over 2 eV. The precursor's carbon has no sink in the model's main runs, so any that stays shuts the face, and limits the growth by assumption. A lack of deposition by the precursor alone, or a window's upper end, is therefore no sign that it's stable. In the other limit, if its carbon can also become graphite with no barrier, which may be too easy, the precursor alone first goes on depositing at 450 °C in rev-vdW-DF2. Only bare C atoms and chains become graphite, so any other fragments can jam the face, and delay that by over 100 K.", "rev-vdW-DF2": 0.0, "r²SCAN+rVV10": 0.0, "optB88-vdW": 0.0, "RPBE": 0.0}, {"member": "CoSi₂(111)", "note": "Any metal from the precursor by itself grows at this compound face's rates, though it would soon cover the face, so such growth may be false. The precursor's carbon has no sink in the model's main runs, so any that stays shuts the face, and limits the growth by assumption. A lack of deposition by the precursor alone, or a window's upper end, is therefore no sign that it's stable. In the other limit, if its carbon can also become graphite with no barrier, which may be too easy, the precursor alone first goes on depositing at 375 °C in rev-vdW-DF2. Only bare C atoms and chains become graphite, so any other fragments can jam the face, and delay that by over 100 K.", "rev-vdW-DF2": 0.0, "r²SCAN+rVV10": 0.0, "optB88-vdW": 0.0, "RPBE": 0.0}], "agreement": {"margin": 25.0, "all methods but RPBE": {"on_each_member's_sign": {"agree": 0, "disagree": 0, "too_close_to_tell": 3}, "on_each_pair's_order": {"agree": 0, "disagree": 0, "too_close_to_tell": 3}}, "all methods": {"on_each_member's_sign": {"agree": 0, "disagree": 0, "too_close_to_tell": 3}, "on_each_pair's_order": {"agree": 0, "disagree": 0, "too_close_to_tell": 3}}, "r²SCAN+rVV10 against rev-vdW-DF2": {"on_each_member's_sign": {"agree": 0, "disagree": 0, "too_close_to_tell": 3}, "on_each_pair's_order": {"agree": 0, "disagree": 0, "too_close_to_tell": 3}, "mean_difference": 0.0, "mean_absolute_difference_as_percent_of_the_mean_size": null, "mean_absolute_difference_in_changes_between_members_as_percent_of_their_mean_size": null}, "optB88-vdW against rev-vdW-DF2": {"on_each_member's_sign": {"agree": 0, "disagree": 0, "too_close_to_tell": 3}, "on_each_pair's_order": {"agree": 0, "disagree": 0, "too_close_to_tell": 3}, "mean_difference": 0.0, "mean_absolute_difference_as_percent_of_the_mean_size": null, "mean_absolute_difference_in_changes_between_members_as_percent_of_their_mean_size": null}, "RPBE against rev-vdW-DF2": {"on_each_member's_sign": {"agree": 0, "disagree": 0, "too_close_to_tell": 3}, "on_each_pair's_order": {"agree": 0, "disagree": 0, "too_close_to_tell": 3}, "mean_difference": 0.0, "mean_absolute_difference_as_percent_of_the_mean_size": null, "mean_absolute_difference_in_changes_between_members_as_percent_of_their_mean_size": null}}}]}